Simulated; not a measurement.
{"formula": "Sc3Mo3Ru10B4", "space_group": "Amm2", "property": "plasma frequency and Fermi velocity", "method": {"name": "r²SCAN", "program": "The DFT code and BoltzTraP2 26.3.1", "known_error": "In our tests on 28 metals, its plasma frequencies missed the measured ones by 13% in the median and were mostly too high, most of all in the magnets Fe and FeSn, at 1.7 and 2.6 times the measured."}, "notes": ["BoltzTraP2 interpolated the bands from 887 irreducible k-points. The sums over the Fermi surface are at 300 K, without spin–orbit coupling. The plasma frequency is Drude's, unscreened. All electrons are taken to have one mean free path λ, which isn't calculated. Correlations that make electrons heavier are left out."], "structure": {"cell": {"a": 3.007, "b": 13.211, "c": 13.275}, "sites": [["Sc", "2a", 0, 0, 0], ["Sc", "4d", 0, 0.1744, 0.3236], ["Mo", "2a", 0, 0, 0.6486], ["Mo", "4d", 0, 0.2464, 0.0736], ["Ru", "2b", 0.5, 0, 0.327], ["Ru", "2b", 0.5, 0, 0.8183], ["Ru", "4e", 0.5, 0.1037, 0.5089], ["Ru", "4e", 0.5, 0.1075, 0.1482], ["Ru", "4e", 0.5, 0.1721, 0.7138], ["Ru", "4e", 0.5, 0.1781, 0.9299], ["B", "2a", 0, 0, 0.2054], ["B", "2a", 0, 0, 0.446], ["B", "4d", 0, 0.1223, 0.8243]], "relaxed_in": "r²SCAN", "starting_structure": "a guess, made by putting other elements into another crystal's structure, and relaxing or resizing it with learned potentials"}, "values": {"plasma_frequency_eV": 2.56, "rms_fermi_velocity_1e5_m_per_s": 3.35, "resistivity_times_mean_free_path_1e-16_ohm_m2": 26.8, "lowest_plasma_frequency_eV": 1.73, "highest_plasma_frequency_eV": 3.61, "resistivity_times_mean_free_path_along_best_axis_1e-16_ohm_m2": 14.3, "resistivity_times_mean_free_path_along_worst_axis_1e-16_ohm_m2": 49.0}, "ground_state": {"method": "r²SCAN", "program": "dft", "energy_above_hull_meV_per_atom": 0, "magnetic_order": "none"}, "notes_on_the_results": {"notes": ["The plasma frequency is 3.61 eV along a, 1.89 along b and 1.73 along c, with a root mean square of 2.56. On their own k-mesh, these sums have 0.29 states per eV and atom at the Fermi level.", "The resistivity times λ is 14.3 × 10⁻¹⁶ Ω m² along a, 45.7 along b and 49.0 along c, with a harmonic mean of 26.8."]}, "run_times": {"this_property": ["r²SCAN single point with band energies, 8 runs (20 atoms, 162 k-points): from 22 s (bands at 60 k-points) to 77 s (bands at 320 k-points) on 16 vCPUs (AMD EPYC), summing to 7.6 min.", "BoltzTraP2, band interpolation and Boltzmann transport, 4 runs (20 atoms): from 3 s (13 bands, 60 irreducible k-points) to 9 s (14 bands, 887 irreducible k-points) on 4 vCPUs (AMD EPYC), summing to 19 s.", "Together these used 2.1 vCPU-hours."]}}